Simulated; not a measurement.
{"material": "R-3m Ba₃Nb₂O₈(0001) on Fm-3m GeTe(100)", "family": "junctions of semiconductors and insulators", "design": {"substrate": "GeTe Fm-3m", "film": "Ba3Nb2O8", "fit": 1}, "method": "One abrupt interface between two stoichiometric slabs in vacuum, at 0 K, with the film strained to the substrate. Indices are on the axes of each space group's standard setting. Each crystal was relaxed beforehand in r²SCAN+rVV10 in VASP. The learned potential PET-MAD ranked its faces and endings, and with D3 chose the arrangement, and but for magnetic metals and some other magnets set the film's thinning and inner displacements and each slab's far face, which DFT holds as they are. r²SCAN+rVV10 in our DFT code (PAW, 480 eV, dipole correction) relaxed up to 6 Å on each side of the interface, and the same atoms of each slab alone, for up to three pairs of endings. The values are those of the pair with the highest work of separation less the cost of its two cuts, which is the potential's less what the bare slabs gain in DFT. Band edges are those of the unstrained bulk crystals in HSE06, plus any spin–orbit shift from r²SCAN in VASP, lined up by the atoms' potentials in each slab's middle, and followed to the interface along any field there.", "check_against_measurements": {"summary": "The valence offsets were compared with published measurements on 103 pairs, whatever face was measured, and the conduction offsets on 40, many of them derived from measured gaps. They were 0.91 and 0.93 eV off (root mean square). Half of the valence offsets were within 0.38 eV, but 19 missed by over 1 eV, and the worst by 3.9 eV. Sorted afterwards, those with a face that is said to be made neutral by a partly filled plane, or with a warning of a field, did no better than predicting no change, and those with a gap of over 6 eV were about 1.2 eV off. The work and the dipole are unchecked. About a fifth of the library was added after this comparison: most of its magnets, ordered alloys and semimetals, every crystal of over 24 atoms, and those with Pr, Nd or a noble gas.", "properties": {"valence offset": {"bar": "missed, with a mean error in a change of 0.92 eV, against a bar of 0.35 and 1.76 for predicting no change", "least_change_taken_as_resolved": "0.95 eV"}, "conduction offset": {"bar": "missed, with a mean error in a change of 0.70 eV, against a bar of 0.35 and 1.42 for predicting no change", "least_change_taken_as_resolved": "0.95 eV"}}}, "known_limit": "Our DFT code often warns that a k-mesh, which is shifted off Γ, lacks the crystal's symmetry. For 107 bulk crystals with that warning, the HSE06 gaps were within 0.1 eV of VASP's. Its effect on the slabs is untested.", "warnings": ["Spin–orbit coupling may close or invert GeTe's gap, which these edges don't allow for, so they may be out by a few tenths of an eV.", "Nothing tests how far the two crystals would react in time, or whether this interface could be grown. Other faces, endings or oxygen contents can give very different values."], "substrate": {"formula": "GeTe", "space_group": "Fm-3m", "lattice_lengths_A": [5.945, 5.945, 5.945], "face": "(100)", "cells_in_the_ending": 1, "outer_planes_before_relaxing": "GeTe, GeTe at 3.0 Å", "on_the_relaxed_bare_face": "each element's outermost atom lies at a depth of 0.0 Å for Te and 0.2 Å for Ge", "hse06_gap_eV": 0.28, "r2scan_rvv10_gap_without_spin_orbit_coupling_eV": 0.12, "spin_orbit_coupling_included": true, "bare_ionisation_energy_eV": 4.32, "bare_electron_affinity_eV": 4.04}, "film": {"formula": "Ba3Nb2O8", "space_group": "R-3m", "lattice_lengths_A": [6.006, 6.006, 21.349], "face": "(0001)", "cells_in_the_ending": 1, "outer_planes_before_relaxing": "Ba, O₃ at 0.7 Å, Nb at 1.3 Å, O at 2.6 Å", "on_the_relaxed_bare_face": "each element's outermost atom lies at a depth of 0.0 Å for Ba, 0.5 Å for O and 1.2 Å for Nb", "note": "The lattice lengths are the unstrained crystal's, and the bare levels the strained film's.", "hse06_gap_eV": 6.19, "r2scan_rvv10_gap_without_spin_orbit_coupling_eV": 5.24, "spin_orbit_coupling_included": true, "bare_ionisation_energy_eV": 5.34, "bare_electron_affinity_eV": -0.85}, "fit": "3 cells of Ba₃Nb₂O₈(0001) on 5 of GeTe(100), with [1-210] along [001], in 88.3 Å² and 197 atoms; the film is strained by −1.0% and −4.8% in the plane and +2.3% along its normal", "values": {"valence_offset_eV": -1.81, "conduction_offset_eV": 4.09, "work_of_separation_J_per_m2": 0.33, "shortest_distance_across_A": 3.47, "interface_dipole_eV": -0.8, "alignment": "straddling (type I), with the lower conduction edge in GeTe and the higher valence edge in GeTe"}, "standard_errors": {}, "definitions": {"valence_offset_eV": "The film's valence edge less the substrate's.", "conduction_offset_eV": "The film's conduction edge less the substrate's.", "work_of_separation_J_per_m2": "The energy to part the interface into two relaxed slabs, with the film still strained.", "shortest_distance_across_A": "The shortest distance between an atom of the substrate and one of the film.", "interface_dipole_eV": "How far joining raises the film's levels against the substrate's, from where a common vacuum level puts them."}, "search": ["the learned potential PET-MAD, with D3's dispersion, relaxed 32 placings, and has a work of separation of 0.38 J/m² for this one", "GeTe ends, before relaxing and in one cell of its face, in GeTe, GeTe at 3.0 Å", "Ba₃Nb₂O₈ ends, before relaxing and in one cell of its face, in Ba, O₃ at 0.7 Å, Nb at 1.3 Å, O at 2.6 Å"], "other_endings": [], "bonding": "shortest distance across 3.47 Å (O–Ge, the film's atom first); contacts within 1.17 times their covalent radii and 0.7 Å of both atoms' shortest: Ba–Te 5.7 per nm² at 3.57–3.97 Å, Ba–Ge 3.4 per nm² at 3.66–3.79 Å", "structure": {"cell_A": [[4.204, 4.204, 0.0], [-12.611, 8.407, 0.0], [0.0, 0.0, 57.6]], "symbols": "Ge Te Ge Te Ge Te Ge Te Ge Te Ge Te Ge Te Ge Te Ge Te Ge Te Ge Te Ge Te Ge Te Ge Te Ge Te Ge Te Ge Te Ge Te Ge Te Ge Te Ge Te Ge Te Ge Te Ge Te Ge Te Ge Te Ge Te Ge Te Ge Te Ge Te Ge Te Ge Te Ge Te Ge Te Ge Te Ge Te Ge Te Ge Te Ge Te Ge Te Ba O O O Nb O Ba O Nb O O O Ba Ba O O O Nb O Ba O Nb O O O Ba Ba O O O Nb O Ba O Nb O O O Ba Ba O O O Nb O Ba O Nb O O O Ba Ba O O O Nb O Ba O Nb O O O Ba Ba O O O Nb O Ba O Nb O O O Ba Ba O O O Nb O Ba O Nb O O O Ba Ba O O O Nb O Ba O Nb O O O Ba Ba O O O Nb O Ba O Nb O O O Ba", "substrate_atoms": 80, "positions_from_the_learned_potential_A": [[-6.3, 10.68, 6.95], [-8.41, 8.29, 6.77], [-8.41, 8.5, 9.61], [-6.3, 10.41, 9.73], [-6.31, 10.51, 12.75], [-8.41, 8.41, 12.75], [-8.41, 8.41, 15.72], [-6.31, 10.51, 15.72], [-6.31, 10.51, 18.69], [-8.41, 8.41, 18.69], [-8.41, 8.41, 21.67], [-6.31, 10.51, 21.67], [-6.43, 10.46, 24.71], [-8.35, 8.34, 24.71], [-8.62, 8.3, 27.47], [-6.18, 10.43, 27.57], [-2.1, 6.47, 6.95], [-4.2, 4.08, 6.77], [-4.21, 4.3, 9.61], [-2.1, 6.2, 9.73], [-2.1, 6.31, 12.75], [-4.2, 4.2, 12.75], [-4.2, 4.2, 15.72], [-2.1, 6.31, 15.72], [-2.1, 6.31, 18.69], [-4.2, 4.2, 18.69], [-4.2, 4.2, 21.67], [-2.1, 6.31, 21.67], [-2.06, 6.42, 24.78], [-4.15, 4.14, 24.71], [-4.11, 4.43, 27.49], [-2.01, 6.2, 27.64], [-6.3, 6.47, 6.95], [-4.2, 8.29, 6.77], [-4.21, 8.5, 9.61], [-6.3, 6.2, 9.73], [-6.31, 6.31, 12.75], [-4.2, 8.41, 12.75], [-4.2, 8.41, 15.72], [-6.31, 6.31, 15.72], [-6.31, 6.31, 18.69], [-4.2, 8.41, 18.69], [-4.2, 8.41, 21.67], [-6.31, 6.31, 21.67], [-6.36, 6.31, 24.74], [-4.09, 8.4, 24.72], [-4.33, 8.44, 27.47], [-6.12, 6.36, 27.6], [2.1, 2.27, 6.95], [-8.41, 12.49, 6.77], [-0.0, 0.09, 9.61], [-10.51, 10.41, 9.73], [2.1, 2.1, 12.75], [0.0, 0.0, 12.75], [0.0, 0.0, 15.72], [2.1, 2.1, 15.72], [2.1, 2.1, 18.69], [0.0, 0.0, 18.69], [0.0, 0.0, 21.67], [2.1, 2.1, 21.67], [2.06, 2.12, 24.78], [-8.44, 12.47, 24.72], [-0.09, 0.06, 27.5], [-10.58, 10.28, 27.66], [-2.1, 2.27, 6.95], [0.0, 4.08, 6.77], [-0.0, 4.3, 9.61], [-2.1, 2.0, 9.73], [-2.1, 2.1, 12.75], [0.0, 4.2, 12.75], [0.0, 4.2, 15.72], [-2.1, 2.1, 15.72], [-2.1, 2.1, 18.69], [0.0, 4.2, 18.69], [0.0, 4.2, 21.67], [-2.1, 2.1, 21.67], [-2.11, 2.17, 24.68], [-0.0, 4.07, 24.71], [0.01, 4.32, 27.45], [-2.15, 1.91, 27.55], [-3.2, 5.2, 50.83], [-4.04, 8.3, 50.26], [-5.7, 5.81, 50.16], [-1.41, 7.05, 50.24], [-5.57, 7.55, 49.56], [-3.15, 5.23, 48.35], [-2.34, 8.46, 48.1], [-5.55, 7.67, 47.71], [-3.25, 5.24, 46.49], [-4.92, 4.78, 45.84], [-2.8, 6.9, 45.84], [-7.66, 5.44, 45.82], [-5.59, 7.58, 45.15], [-2.31, 8.5, 43.67], [-7.19, 7.09, 42.98], [-5.1, 9.17, 42.98], [-4.44, 6.43, 43.0], [-3.24, 5.23, 42.32], [-2.29, 8.48, 41.07], [-5.59, 7.57, 40.77], [-8.88, 6.66, 40.47], [-2.32, 8.51, 39.22], [-3.98, 8.05, 38.56], [-6.07, 5.97, 38.56], [-6.73, 8.71, 38.54], [-8.86, 6.64, 37.87], [-5.58, 7.56, 36.39], [-4.85, 4.75, 35.7], [-2.77, 6.84, 35.7], [-7.71, 5.5, 35.72], [-2.31, 8.5, 35.04], [-5.63, 7.4, 33.84], [-8.83, 6.69, 33.42], [-2.42, 8.43, 33.19], [-5.64, 7.58, 31.98], [-7.15, 6.79, 31.31], [-5.57, 9.33, 31.43], [-4.19, 6.71, 31.26], [-2.35, 8.49, 30.67], [2.41, 3.8, 50.83], [-2.64, 2.69, 50.26], [-0.09, 4.41, 50.16], [-0.01, 1.45, 50.24], [0.03, 6.15, 49.56], [2.45, 3.83, 48.35], [-0.94, 2.85, 48.1], [0.06, 6.26, 47.71], [2.35, 3.84, 46.49], [0.69, 3.38, 45.84], [-1.4, 1.3, 45.84], [-2.06, 4.04, 45.82], [0.01, 6.18, 45.15], [-0.91, 2.89, 43.67], [-1.58, 5.69, 42.98], [-3.7, 3.57, 42.98], [1.16, 5.03, 43.0], [2.36, 3.83, 42.32], [-0.89, 2.87, 41.07], [0.02, 6.17, 40.77], [-3.28, 5.26, 40.47], [-0.92, 2.91, 39.22], [-2.58, 2.45, 38.56], [-0.46, 4.57, 38.56], [-1.12, 7.31, 38.54], [-3.26, 5.24, 37.87], [0.03, 6.16, 36.39], [0.75, 3.35, 35.7], [-1.37, 1.23, 35.7], [-2.11, 4.1, 35.72], [-0.91, 2.89, 35.04], [0.03, 6.01, 33.85], [-3.23, 5.33, 33.41], [-1.03, 2.81, 33.2], [0.04, 6.2, 31.99], [-1.5, 5.46, 31.31], [-4.06, 3.75, 31.43], [1.45, 5.29, 31.27], [-0.88, 2.93, 30.72], [-8.8, 6.6, 50.83], [-9.64, 9.7, 50.26], [-7.1, 11.42, 50.16], [-7.01, 8.45, 50.24], [-11.18, 8.95, 49.56], [-8.76, 6.63, 48.35], [-7.95, 9.86, 48.1], [-11.15, 9.07, 47.71], [-8.86, 6.64, 46.49], [-6.32, 10.39, 45.84], [-8.4, 8.31, 45.84], [-9.06, 11.04, 45.82], [-11.2, 8.98, 45.15], [-7.91, 9.9, 43.67], [4.02, 4.28, 42.98], [1.9, 2.17, 42.98], [-10.05, 7.83, 43.0], [-8.85, 6.63, 42.32], [-7.9, 9.88, 41.07], [-11.19, 8.97, 40.77], [2.33, 3.86, 40.47], [-7.93, 9.91, 39.22], [-9.59, 9.45, 38.56], [-7.47, 11.58, 38.56], [0.28, 1.7, 38.54], [2.35, 3.84, 37.87], [-11.18, 8.96, 36.39], [-6.26, 10.36, 35.7], [-8.37, 8.24, 35.7], [-9.12, 11.1, 35.72], [-7.92, 9.9, 35.04], [-11.29, 8.67, 33.85], [2.44, 3.97, 33.43], [-8.1, 9.85, 33.19], [-11.17, 8.99, 32.01], [4.1, 4.17, 31.21], [1.63, 2.35, 31.52], [-9.77, 8.09, 31.28], [-8.03, 10.0, 30.68]], "relaxed_positions_A": [[-6.3, 10.68, 6.95], [-8.41, 8.29, 6.77], [-8.41, 8.5, 9.61], [-6.3, 10.41, 9.73], [-6.31, 10.51, 12.75], [-8.41, 8.41, 12.75], [-8.41, 8.41, 15.72], [-6.31, 10.51, 15.72], [-6.31, 10.51, 18.69], [-8.41, 8.41, 18.69], [-8.41, 8.41, 21.67], [-6.31, 10.51, 21.67], [-6.5, 10.54, 24.77], [-8.38, 8.39, 24.72], [-8.67, 8.37, 27.48], [-6.25, 10.5, 27.58], [-2.1, 6.47, 6.95], [-4.2, 4.08, 6.77], [-4.21, 4.3, 9.61], [-2.1, 6.2, 9.73], [-2.1, 6.31, 12.75], [-4.2, 4.2, 12.75], [-4.2, 4.2, 15.72], [-2.1, 6.31, 15.72], [-2.1, 6.31, 18.69], [-4.2, 4.2, 18.69], [-4.2, 4.2, 21.67], [-2.1, 6.31, 21.67], [-2.1, 6.51, 24.85], [-4.15, 4.22, 24.72], [-4.16, 4.51, 27.51], [-2.03, 6.3, 27.65], [-6.3, 6.47, 6.95], [-4.2, 8.29, 6.77], [-4.21, 8.5, 9.61], [-6.3, 6.2, 9.73], [-6.31, 6.31, 12.75], [-4.2, 8.41, 12.75], [-4.2, 8.41, 15.72], [-6.31, 6.31, 15.72], [-6.31, 6.31, 18.69], [-4.2, 8.41, 18.69], [-4.2, 8.41, 21.67], [-6.31, 6.31, 21.67], [-6.42, 6.39, 24.82], [-4.12, 8.45, 24.73], [-4.39, 8.51, 27.49], [-6.18, 6.41, 27.63], [2.1, 2.27, 6.95], [-8.41, 12.49, 6.77], [-0.0, 0.09, 9.61], [-10.51, 10.41, 9.73], [2.1, 2.1, 12.75], [0.0, 0.0, 12.75], [0.0, 0.0, 15.72], [2.1, 2.1, 15.72], [2.1, 2.1, 18.69], [0.0, 0.0, 18.69], [0.0, 0.0, 21.67], [2.1, 2.1, 21.67], [1.91, 2.09, 24.89], [-8.46, 12.53, 24.75], [-0.3, -0.01, 27.57], [-10.59, 10.37, 27.72], [-2.1, 2.27, 6.95], [0.0, 4.08, 6.77], [-0.0, 4.3, 9.61], [-2.1, 2.0, 9.73], [-2.1, 2.1, 12.75], [0.0, 4.2, 12.75], [0.0, 4.2, 15.72], [-2.1, 2.1, 15.72], [-2.1, 2.1, 18.69], [0.0, 4.2, 18.69], [0.0, 4.2, 21.67], [-2.1, 2.1, 21.67], [-2.18, 2.24, 24.75], [-0.02, 4.13, 24.71], [-0.06, 4.41, 27.46], [-2.19, 1.99, 27.56], [-3.19, 5.23, 50.77], [-4.03, 8.33, 50.21], [-5.69, 5.85, 50.11], [-1.4, 7.08, 50.19], [-5.57, 7.58, 49.51], [-3.14, 5.27, 48.3], [-2.34, 8.49, 48.05], [-5.54, 7.7, 47.66], [-3.25, 5.27, 46.44], [-4.91, 4.81, 45.79], [-2.79, 6.94, 45.79], [-7.65, 5.47, 45.77], [-5.59, 7.61, 45.1], [-2.3, 8.53, 43.62], [-7.18, 7.12, 42.93], [-5.1, 9.21, 42.93], [-4.44, 6.47, 42.95], [-3.24, 5.26, 42.27], [-2.28, 8.51, 41.02], [-5.58, 7.61, 40.72], [-8.88, 6.69, 40.42], [-2.32, 8.55, 39.17], [-3.97, 8.08, 38.51], [-6.06, 6.0, 38.51], [-6.72, 8.74, 38.49], [-8.86, 6.68, 37.82], [-5.57, 7.6, 36.34], [-4.85, 4.78, 35.65], [-2.76, 6.87, 35.65], [-7.71, 5.53, 35.67], [-2.31, 8.53, 35.0], [-5.61, 7.26, 33.73], [-8.81, 6.78, 33.4], [-2.46, 8.39, 33.15], [-5.61, 7.6, 31.9], [-7.16, 6.92, 31.18], [-5.5, 9.37, 31.43], [-4.22, 6.72, 31.09], [-2.35, 8.54, 30.69], [2.42, 3.83, 50.77], [-2.63, 2.72, 50.21], [-0.09, 4.45, 50.11], [-0.0, 1.48, 50.19], [0.04, 6.18, 49.51], [2.46, 3.87, 48.3], [-0.94, 2.89, 48.05], [0.06, 6.3, 47.66], [2.36, 3.87, 46.44], [0.7, 3.41, 45.79], [-1.39, 1.33, 45.79], [-2.05, 4.07, 45.77], [0.02, 6.21, 45.1], [-0.9, 2.92, 43.62], [-1.58, 5.72, 42.93], [-3.7, 3.6, 42.93], [1.17, 5.06, 42.95], [2.37, 3.86, 42.27], [-0.88, 2.91, 41.02], [0.03, 6.2, 40.72], [-3.27, 5.29, 40.42], [-0.91, 2.94, 39.17], [-2.57, 2.48, 38.51], [-0.46, 4.6, 38.51], [-1.12, 7.34, 38.49], [-3.25, 5.28, 37.82], [0.03, 6.19, 36.34], [0.76, 3.38, 35.65], [-1.36, 1.27, 35.65], [-2.1, 4.13, 35.67], [-0.91, 2.93, 35.0], [0.03, 5.9, 33.74], [-3.21, 5.41, 33.39], [-1.06, 2.77, 33.16], [0.04, 6.22, 31.91], [-1.52, 5.56, 31.19], [-4.02, 3.78, 31.4], [1.4, 5.29, 31.11], [-0.87, 2.98, 30.72], [-8.79, 6.64, 50.77], [-9.64, 9.73, 50.21], [-7.09, 11.45, 50.11], [-7.01, 8.49, 50.19], [-11.17, 8.98, 49.51], [-8.75, 6.67, 48.3], [-7.94, 9.89, 48.05], [-11.15, 9.1, 47.66], [-8.85, 6.68, 46.44], [-6.31, 10.42, 45.79], [-8.4, 8.34, 45.79], [-9.06, 11.08, 45.77], [-11.19, 9.01, 45.1], [-7.91, 9.93, 43.62], [4.03, 4.32, 42.93], [1.91, 2.2, 42.93], [-10.04, 7.87, 42.95], [-8.84, 6.66, 42.27], [-7.89, 9.91, 41.02], [-11.18, 9.01, 40.72], [2.33, 3.89, 40.42], [-7.92, 9.95, 39.17], [-9.58, 9.48, 38.51], [-7.46, 11.61, 38.51], [0.29, 1.73, 38.49], [2.35, 3.88, 37.82], [-11.18, 9.0, 36.34], [-6.25, 10.39, 35.65], [-8.37, 8.27, 35.65], [-9.11, 11.14, 35.67], [-7.92, 9.93, 35.0], [-11.32, 8.56, 33.71], [2.43, 4.02, 33.41], [-8.13, 9.76, 33.16], [-11.19, 8.99, 31.9], [4.09, 4.24, 31.04], [1.65, 2.36, 31.5], [-9.81, 8.09, 31.1], [-8.0, 9.99, 30.71]], "largest_force_eV_per_A": 0.042}, "run_times": ["structure search with the learned potential PET-MAD and D3 (197 atoms): 349 s on 16 vCPUs (Intel Xeon).", "r²SCAN+rVV10 potentials and edges of a bulk crystal in our DFT code, 2 runs (2 to 13 atoms): 3 to 6 s each on 16 vCPUs (AMD EPYC).", "HSE06 band edges of a bulk crystal in our DFT code, 2 runs (2 to 13 atoms): 5 to 11 s each on 16 vCPUs (AMD EPYC).", "r²SCAN+rVV10 relaxation of a slab in our DFT code, 3 runs (80 to 197 atoms): 133 to 3,249 s each on 16 vCPUs (AMD EPYC).", "r²SCAN+rVV10 single point of a slab in our DFT code, 3 runs (80 to 197 atoms): 83 to 821 s each on 16 vCPUs (AMD EPYC, Intel Xeon)."]}